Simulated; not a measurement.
{"formula": "Rb2B2S7", "space_group": "C2/c", "property": "effective masses", "method": {"name": "r²SCAN+rVV10 without spin–orbit coupling or phonons, as the bare bands' conductivity masses, averaged over each edge's carriers at 300 K", "program": "The DFT code and BoltzTraP2 26.3.1", "known_error": "We have no test on bands as narrow as its holes', whose masses depend strongly on the functional, and whose real carriers often hop as small polarons, while in our tests the electrons' masses of 12 semiconductors were 8% off HSE06's."}, "notes": ["A carrier's mass is the harmonic mean over directions.", "The distance to the next band is the least at one k-point, among the states within 0.1 eV of the edge.", "Coordinates of k are in the reciprocal axes of the conventional cell.", "The remaining notes are on the crystal's structure and ground state.", "The gap in r²SCAN+rVV10 is typically 20 to 30% too narrow, by our tests."], "structure": {"cell": {"a": 15.015, "b": 7, "c": 11.935, "beta": 123.21}, "sites": [["Rb", "8f", 0.1034, 0.2379, 0.0208], ["B", "8f", 0.1161, 0.2722, 0.3516], ["S", "4e", 0, 0.4475, 0.25], ["S", "8f", 0.0767, 0.0236, 0.2692], ["S", "8f", 0.137, 0.2858, 0.5247], ["S", "8f", 0.2291, 0.3778, 0.3434]], "relaxed_in": "r²SCAN+rVV10", "starting_structure": "a guess, made by putting other elements into another crystal's structure, and relaxing or resizing it with learned potentials"}, "values": {"electron_mass_mₑ": 1.1, "electron_masses_by_direction_mₑ": {"at 14° from the normal to the bc plane": 0.4, "at 14° from c": 5.5, "along b": 13}, "electron_density_of_states_mass_mₑ": 3.4, "effective_density_of_conduction_states_at_300_K_per_cm3": 1.6e+20, "conduction_bottom_at": "near k = (1, 0.19, 0)", "distance_to_the_next_conduction_band_eV": 0.04, "hole_mass_mₑ": 4.2, "hole_masses_by_direction_mₑ": {"at 13° from c": 3.1, "along b": 3.7, "at 13° from the normal to the bc plane": 7.8}, "hole_density_of_states_mass_mₑ": 4.5, "effective_density_of_valence_states_at_300_K_per_cm3": 2.4e+20, "valence_top_at": "Γ", "distance_to_the_next_valence_band_eV": 0.0}, "ground_state": {"method": "r²SCAN+rVV10", "program": "dft", "energy_above_hull_meV_per_atom": 0, "magnetic_order": "none"}, "run_times": {"this_property": ["r²SCAN+rVV10 single point with band energies, 6 runs (22 atoms, 24 k-points): from 6 s (bands at 33 k-points) to 51 s (bands at 320 k-points) on 16 vCPUs, summing to 2.5 min.", "r²SCAN+rVV10 single point with band energies (22 atoms, 24 k-points, bands at 2 k-points): 16 s on 4 vCPUs (Intel Xeon).", "BoltzTraP2, band interpolation and Boltzmann transport (22 atoms, 11 bands, 741 irreducible k-points): 17 s on 4 vCPUs (AMD EPYC).", "Together these used 42 vCPU-minutes."]}}